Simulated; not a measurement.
{"formula": "SmGdV2O8", "space_group": "I-4m2", "property": "orbital make-up of the electronic states", "method": {"name": "r²SCAN, with Löwdin's projections of the states", "program": "our DFT code", "known_error": "In our tests on 61 crystals, our DFT code and VASP agreed within 0.05 eV on a centre and 1 point on a share nine times in ten, but another choice of orbitals often changes a share by 10 to 60% of itself, and typically moves a centre by 0.1 eV, or by 0.3 for an early metal's d and 0.7 for a metal's p."}, "notes": ["Our DFT code projects the states on free atoms' orbitals, made orthogonal by Löwdin's method, and our own script averages over energy, so counts and shares are approximate.", "A shell's centre is the mean energy of the middle 80% of its filled states, over all its element's atoms, and its marks are the means around their 10% and 90% points. Its count includes its share of the bonds, so a formally empty shell has one too.", "What a shell has below the lowest energy that is counted, as in the 2s bands of N, O and F, is left out, so its count can be short.", "r²SCAN puts Gd's filled 4f states about 3 eV too high, and its empty ones too low.", "Energies are from the valence-band top, and states are counted down to −12 eV. A shell may have gaps between its marks, so its centre is a mean and needn't be a level. Weight in a distant band can pull a mark far out, and the centre too.", "The shares of the highest filled and the lowest empty state are means over any states that are degenerate with them. Those within 0.3 eV can differ, since a flatter band nearby can outweigh that state.", "The rest of the states lies in shells that aren't named, such as most elements' outer s, or in no orbital, as between the atoms. Most metals' empty p shells aren't projected on, so their neighbours' counts and shares take in part of that weight.", "The d shells of Sm and Gd are wide enough to take in part of the neighbours' states, so their weight in the filled states can be too high.", "These states are calculated without spin–orbit coupling, which would split Gd 4f.", "The remaining notes are on the crystal's structure and ground state.", "Sm is calculated as trivalent, with its 4f electrons held in the core, so their moment and levels are left out. Its PAW file is pslibrary's, regenerated with an added f projector that was set by agreement with VASP.", "Sm's empty 4f level may really lie below the conduction band, and narrow the gap.", "The gap in r²SCAN is usually too narrow, unless a real 4f level lies inside it.", "r²SCAN can choose the wrong magnetic order, or give one to a crystal that really has none."], "caution": "The crystal's structure or ground state is in some doubt; see the notes after the results.", "structure": {"cell": {"a": 7.243, "c": 6.354}, "sites": [["Sm", "2a", 0, 0, 0], ["Gd", "2c", 0, 0.5, 0.25], ["V", "2b", 0, 0, 0.5], ["V", "2d", 0, 0.5, 0.75], ["O", "8i", 0.1824, 0, 0.6706], ["O", "8i", 0.319, 0, 0.0779]], "relaxed_in": "r²SCAN", "starting_structure": "a guess, made by putting other elements into another crystal's structure, and relaxing or resizing it with learned potentials"}, "values": {"filled_shells": {"Sm 5d": {"electrons_per_atom": 1.1, "centre_eV": -2.5, "lower_mark_eV": -3.7, "upper_mark_eV": -1.0}, "Gd 5d": {"electrons_per_atom": 1.1, "centre_eV": -2.49, "lower_mark_eV": -3.6, "upper_mark_eV": -0.9}, "Gd 4f": {"electrons_per_atom": 7.1, "centre_eV": -1.95, "lower_mark_eV": -2.5, "upper_mark_eV": -1.3}, "V 3d": {"electrons_per_atom": 2.9, "centre_eV": -2.93, "lower_mark_eV": -3.7, "upper_mark_eV": -1.9}, "O 2p": {"electrons_per_atom": 4.8, "centre_eV": -1.86, "lower_mark_eV": -3.5, "upper_mark_eV": -0.4}}, "shares_within_0.3_eV_of_the_valence_band_top_percent": {"O 2p": 96, "Gd 4f": 1, "the rest": 1}, "shares_within_0.3_eV_of_the_conduction_band_bottom_percent": {"V 3d": 68, "O 2p": 11, "Sm 5d": 10, "Gd 5d": 9, "the rest": 1}, "shares_of_the_highest_filled_state_percent": {"O 2p": 99, "the rest": 1}, "shares_of_the_lowest_empty_state_percent": {"V 3d": 69, "Gd 5d": 12, "Sm 5d": 11, "O 2p": 7}, "other_spins_edge_below_the_valence_band_top_eV": 0.01, "other_spins_edge_above_the_conduction_band_bottom_eV": 0.06, "top_and_bottom_have_opposite_spins": false}, "ground_state": {"method": "r²SCAN", "program": "our DFT code", "energy_above_hull_meV_per_atom": 0, "magnetic_order_without_the_4f_moments_of_Sm": "ferromagnetic", "kind_of_order_is_decided_in_this_method": false}, "notes_on_the_results": {"notes": ["The remaining notes are on the crystal's structure and ground state.", "The magnetic order is undecided, since the lowest states are too close to rank with confidence."]}, "run_times": {"this_property": ["Our DFT code, r²SCAN single point with density of states (12 atoms, 6×6×6 k-mesh, 12×12×12 k-mesh for the density of states, spin-polarised): 30 s on 16 vCPUs (AMD EPYC)."]}}